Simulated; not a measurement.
{"reaction": "RhH(CO)4 + Si2H6 → Rh(SiH3)(CO)4 + SiH4", "what": "Silylation in the gas: H on Rh changes places with SiH3 on the Si of Si2H6.", "about": "One reaction of two uncharged molecules in the gas. The first is a precursor for atomic layer or chemical vapour deposition, a fragment of one or the product of its earlier exchanges, and the other a co-reactant, etchant, by-product or radical that it may meet. Such reactions run where doses overlap, and are only analogues of those on a surface. The reaction was listed by rule, so the same pair may react faster in another way, and its molecules may never have been made. Each is taken as a monomer, though some, such as BH3 and many of Al's, dimerise. Formulas show which atoms are joined, and no multiple bonds.", "method": {"program": "PySCF 2.15.1, in Gaussian basis sets with density fitting. Elements beyond Kr have scalar-relativistic core potentials, and lighter ones no relativity.", "search": "The learned potential OrbMol-v2 searched each molecule's shapes, conformers and spins. It sought the path from random guesses with the bonds half made, and by drawing the free molecules together, and followed each saddle down on both sides. Isomers of one complex are taken to interconvert freely.", "structures": "The lowest few forms of each molecule and the lowest path's saddles were relaxed in ωB97X-D3(BJ), in def2-TZVP with def2-SVP on C and H. So were that path's intermediates, and the reactants' complex and the deepest one where the potential binds them by over 34 kJ/mol, in one whole spin. That functional also gave the harmonic vibrations (by finite differences), the dipoles, the Mayer bond orders and the Hirshfeld charges, whose free atoms are spherical, spin-restricted Hartree–Fock ones.", "energies": "Single points on those structures in def2-TZVPD, with no counterpoise correction. ωB97M-V is the main method, and each molecule has the spin that is lowest in it. Open shells are unrestricted, and so is a singlet saddle, pair's complex or molecule with a partly filled d shell, where ωB97X-D3(BJ) finds that lower. Those states were tested for stability only in that functional, from which the others start. The d⁰ molecules of Cr, Ru and Os were tested too, unless a doubt says otherwise, but are taken as open shells only where all four functionals prefer that by 8 kJ/mol or more, since exact exchange favours it. Other singlet molecules are restricted and untested. r²SCAN has no exact exchange, and usually puts barriers too low. Spin–orbit coupling is left out, but for the levels of free O, OH and halogen atoms, which are from separate first-order PBE0 runs in our DFT code.", "CCSD(T)": "On restricted Hartree–Fock orbitals with a frozen core, in def2-TZVPP, plus MP2's change on going to def2-QZVPP. It isn't extrapolated to a complete basis. Transition metals' outer s and p shells, and the d shells of Ga to Br and In to I, are correlated in these valence bases with no counterpoise correction, which overbinds their saddles and complexes (by up to 26 kJ/mol, or 39%, in a few tests in MP2).", "thermal_terms": "Ideal gases at 1 bar, of rigid rotors with unscaled harmonic vibrations, each in one conformer. The entropy of modes under about 100 cm⁻¹ is damped by Grimme's formula. All the methods share these terms.", "rates": "Transition-state theory from the free reactants over each saddle, with Eckart's tunnelling. That is in series with their meeting, as hard spheres 5 Å across, and with the products' parting, by detailed balance with such a meeting (or for a single product, with its falling apart at kT/h). They're forward rates, in the limit of high pressure, with any complex in a steady state. An error of 10 kJ/mol changes one eightfold at 300 °C. The shared entropies' error can be tenfold too, and isn't in the spread."}, "known_errors": ["Against measurements on small molecules, ωB97M-V missed three of our five marks. Its reaction enthalpies are off by 7 kJ/mol on average (8%) in 27 cases with no transition metal, which passed, and by 20 (24%) in 14 with one, which missed. Its 16 rates of abstraction are off threefold on average, which passed. Its 12 other rates are off twentyfold, and their changes between like cases by 106%, which missed. The worst are its only two of transition metals: Ti(NMe2)4 with NH3 is ten million times too slow, for no known reason, and Fe(CO)4 with H2, which changes spin, 20,000 times too fast. Its 20 activation energies are off by 7 kJ/mol (42%), which missed. In that order CCSD(T), which lacks that Ti case, is off by 6%, 16%, elevenfold, eightfold and 21%. Four more cases have no calculated rate. Nearly all the rates are of silanes and germanes, and none is of Mo, W, Ru, Rh or Ir, nor of an exchange between centres, a silylation, an addition to an oxo or a transfer of O.", "In 47 random cases with a rate, most of them small, a separate search from other random starts gave one over ten times higher in 1 (2%), by 300,000 times, and over ten times lower in 2.", "DFT refines only the potential's lowest saddle for a stage, unless that fails. "], "molecules": {"RhH(CO)4": {"spin": "singlet", "reacting_bonds": ["Rh–H 1.58 Å, order 0.78"], "charges_e": ["Rh +0.16"], "dipole_D": 0.74, "symmetry_number": 3}, "Si2H6": {"spin": "singlet", "reacting_bonds": ["Si–Si 2.33 Å, order 0.95"], "charges_e": ["Si +0.20"], "dipole_D": 0.0, "symmetry_number": 6}, "Rh(SiH3)(CO)4": {"spin": "singlet", "reacting_bonds": ["Rh–Si 2.40 Å, order 0.79"], "charges_e": ["Rh +0.15"], "dipole_D": 1.21, "symmetry_number": 3}, "SiH4": {"spin": "singlet", "reacting_bonds": ["Si–H 1.48 Å, order 0.96"], "charges_e": ["Si +0.29"], "dipole_D": 0.0, "symmetry_number": 12}}, "reaction_enthalpy_at_298_K_kJ_mol": {"ωB97M-V": -45.2, "PW6B95-D3(BJ)": -42.6, "PBE0-D3(BJ)": -38.9, "r²SCAN-D4": -41.5, "CCSD(T)": -46.4, "range": "7.5 kJ/mol, 17% of their mean size", "signs": "agree"}, "of_which_zero_point_kJ_mol": 0.2, "reaction_entropy_at_298_K_J_mol_K": -18.8, "ωB97M-V_reaction_free_energy_at_1_bar_kJ_mol": {"100 °C": -37.6, "200 °C": -34.9, "300 °C": -32.1, "400 °C": -29.0}, "paths": [{"whole_spin": "singlet", "tries": 128, "path": "The lowest that one search found. A lower one may exist.", "another_search": "Those tries were in two searches, and the other's path is 0.0 powers of ten slower at 300 °C in ωB97M-V.", "stages": [{"saddle_between": "the reactants' complex and the products' complex, by descents in DFT", "imaginary_mode_cm-1": "866i", "enthalpy_over_the_free_reactants_at_298_K_kJ_mol": {"ωB97M-V": 217.9, "PW6B95-D3(BJ)": 193.6, "PBE0-D3(BJ)": 184.0, "r²SCAN-D4": 172.0, "range": "45.9 kJ/mol, 24% of their mean size", "signs": "agree"}, "of_which_zero_point_kJ_mol": 0.3, "entropy_at_298_K_J_mol_K": -155.6, "parting": ["Rh–H 2.26 Å, order 0.14", "Si–Si 2.56 Å, order 0.49"], "forming": ["Rh–Si 3.15 Å, order 0.19", "Si–H 1.74 Å, order 0.34"], "other_bonds_between_the_two": ["H–Si 1.63 Å, order 0.38"], "charge_on_the_first_reactants_atoms_e": -0.35, "structure_Å": "Rh 0.00 0.00 0.00; C -1.22 1.43 0.40; O -1.88 2.35 0.60; C 1.54 -0.04 1.16; O 2.47 -0.04 1.84; C 0.42 -0.42 -1.83; O 0.71 -0.58 -2.93; C -1.01 -1.59 0.58; O -1.60 -2.51 0.90; H 0.44 1.85 -1.21; Si 0.10 3.03 -2.44; H -0.17 4.38 -1.90; H -1.14 2.27 -2.72; H 1.06 3.02 -3.56; Si 1.85 2.46 -0.66; H 2.83 1.42 -1.00; H 1.55 2.84 0.72; H 2.33 3.72 -1.35"}]}], "rates": {"°C": [100, 200, 300, 400], "log10_rate_constant_cm3_per_molecule_and_s": {"ωB97M-V": [-45.0, -38.5, -34.3, -31.3], "PW6B95-D3(BJ)": [-41.6, -35.9, -32.1, -29.5], "PBE0-D3(BJ)": [-40.2, -34.8, -31.2, -28.7], "r²SCAN-D4": [-38.5, -33.5, -30.1, -27.8], "range": [6.5, 5.0, 4.2, 3.5]}, "ωB97M-V_log10_chance_per_collision": [-35.5, -29.1, -24.9, -22.0], "ωB97M-V_limited_at_300_°C_by": "a saddle", "ωB97M-V_tunnelling_factor_at_the_highest_saddle": [1.7, 1.4, 1.2, 1.2]}, "run_times": ["search over shapes, conformers and spins, with the learned potential OrbMol-v2, 4 runs (5 to 13 atoms): 13 to 70 s each on 4 vCPUs (AMD EPYC, Intel Xeon).", "ωB97X-D3(BJ) relaxations and vibrations, and single points in four functionals, in PySCF, 2 runs (10 to 13 atoms): 770 to 1,368 s each on 8 vCPUs (AMD EPYC).", "ωB97X-D3(BJ) relaxations and vibrations, and single points in four functionals, in PySCF, 2 runs (5 to 8 atoms): 24 to 60 s each on 4 vCPUs (AMD EPYC).", "search for a reaction's path, with the learned potential OrbMol-v2, 2 runs (18 atoms): 560 to 779 s each on 16 vCPUs (AMD EPYC).", "ωB97X-D3(BJ) saddle search and vibrations, and single points in four functionals, in PySCF, 2 runs (18 atoms): 3,605 to 4,025 s each on 16 vCPUs (AMD EPYC).", "CCSD(T) in a triple-zeta basis, and MP2 in that and a quadruple-zeta one, in PySCF (10 atoms): 1,965 s on 16 vCPUs (AMD EPYC).", "CCSD(T) in a triple-zeta basis, and MP2 in that and a quadruple-zeta one, in PySCF, 2 runs (5 to 8 atoms): 38 to 59 s each on 4 vCPUs (AMD EPYC).", "CCSD(T) in a triple-zeta basis, and MP2 in that and a quadruple-zeta one, in PySCF (13 atoms): 5,031 s on 32 vCPUs (AMD EPYC)."]}